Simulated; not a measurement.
{"material": "Pm-3m LaAlO₃(100) on Pmc2₁ AlGaN₂(100) [wurtzite (11-20)]", "family": "junctions of semiconductors and insulators", "design": {"substrate": "AlGaN2", "film": "LaAlO3 Pm-3m", "fit": 1}, "method": "One abrupt interface between two stoichiometric slabs in vacuum, at 0 K, with the film strained to the substrate. Indices are on the axes of each space group's standard setting. Each crystal was relaxed beforehand in r²SCAN+rVV10 in VASP. The learned potential PET-MAD ranked its faces and endings, and with D3 chose the arrangement, and but for magnetic metals and some other magnets set the film's thinning and inner displacements and each slab's far face, which DFT holds as they are. r²SCAN+rVV10 in our DFT code (PAW, 480 eV, dipole correction) relaxed up to 6 Å on each side of the interface, and the same atoms of each slab alone, for up to three pairs of endings. The values are those of the pair with the highest work of separation less the cost of its two cuts, which is the potential's less what the bare slabs gain in DFT. Band edges are those of the unstrained bulk crystals in HSE06, plus any spin–orbit shift from r²SCAN in VASP, lined up by the atoms' potentials in each slab's middle, and followed to the interface along any field there.", "check_against_measurements": {"summary": "The valence offsets were compared with published measurements on 103 pairs, whatever face was measured, and the conduction offsets on 40, many of them derived from measured gaps. They were 0.91 and 0.93 eV off (root mean square). Half of the valence offsets were within 0.38 eV, but 19 missed by over 1 eV, and the worst by 3.9 eV. Sorted afterwards, those with a face that is said to be made neutral by a partly filled plane, or with a warning of a field, did no better than predicting no change, and those with a gap of over 6 eV were about 1.2 eV off. The work and the dipole are unchecked. About a fifth of the library was added after this comparison: most of its magnets, ordered alloys and semimetals, every crystal of over 24 atoms, and those with Pr, Nd or a noble gas.", "properties": {"valence offset": {"bar": "missed, with a mean error in a change of 0.92 eV, against a bar of 0.35 and 1.76 for predicting no change", "least_change_taken_as_resolved": "0.95 eV"}, "conduction offset": {"bar": "missed, with a mean error in a change of 0.70 eV, against a bar of 0.35 and 1.42 for predicting no change", "least_change_taken_as_resolved": "0.95 eV"}}}, "warnings": ["Under this face, AlGaN₂'s ordered cell has planes with unlike shares of Ga and Al, where a random alloy's are alike. So its bare levels and the values belong to this ordering and ending, and needn't be the alloy's.", "AlGaN₂ is a small ordered cell, which stands for a crystal whose mixed atoms are usually disordered. Its gap and band edges may differ from a random one's by a few tenths of an eV.", "Nothing tests how far the two crystals would react in time, or whether this interface could be grown. Other faces, endings or oxygen contents can give very different values."], "caution": "Some of these results are doubtful; see the notes after them.", "substrate": {"formula": "AlGaN2", "space_group": "Pmc2_1", "lattice_lengths_A": [3.141, 5.435, 5.088], "face": "(100)", "cells_in_the_ending": 1, "outer_planes_before_relaxing": "Al₂N₂, Ga₂N₂ at 1.6 Å", "on_the_relaxed_bare_face": "each element's outermost atom lies at a depth of 0.0 Å for N, 0.2 Å for Al and 1.5 Å for Ga", "hse06_gap_eV": 4.39, "r2scan_rvv10_gap_without_spin_orbit_coupling_eV": 3.55, "spin_orbit_coupling_included": true, "bare_ionisation_energy_eV": 6.69, "bare_electron_affinity_eV": 2.3}, "film": {"formula": "LaAlO3", "space_group": "Pm-3m", "lattice_lengths_A": [3.775, 3.775, 3.775], "face": "(100)", "cells_in_the_ending": 4, "outer_planes_before_relaxing": "Al₄O₇, La₄O₄ at 1.9 Å", "on_the_relaxed_bare_face": "each element's outermost atom lies at a depth of 0.0 Å for O, 0.1 Å for Al and 1.9 Å for La", "note": "The lattice lengths are the unstrained crystal's, and the bare levels the strained film's.", "hse06_gap_eV": 4.87, "r2scan_rvv10_gap_without_spin_orbit_coupling_eV": 4.0, "spin_orbit_coupling_included": true, "bare_ionisation_energy_eV": 7.1, "bare_electron_affinity_eV": 2.23}, "fit": "4 cells of LaAlO₃(100) on 2 of AlGaN₂(100), with [001] along [01-1], in 55.3 Å² and 196 atoms; the film is strained by +1.8% and −4.7% in the plane and +1.3% along its normal", "values": {"valence_offset_eV": -1.91, "conduction_offset_eV": -1.43, "work_of_separation_J_per_m2": 3.03, "shortest_distance_across_A": 1.84, "interface_dipole_eV": -1.5, "alignment": "staggered (type II), with the lower conduction edge in LaAlO₃ and the higher valence edge in AlGaN₂"}, "standard_errors": {}, "definitions": {"valence_offset_eV": "The film's valence edge less the substrate's.", "conduction_offset_eV": "The film's conduction edge less the substrate's.", "work_of_separation_J_per_m2": "The energy to part the interface into two relaxed slabs, with the film still strained.", "shortest_distance_across_A": "The shortest distance between an atom of the substrate and one of the film.", "interface_dipole_eV": "How far joining raises the film's levels against the substrate's, from where a common vacuum level puts them."}, "search": ["the learned potential PET-MAD, with D3's dispersion, relaxed 64 placings of 6 pairs of endings, and has a work of separation of 3.15 J/m² for this one", "AlGaN₂ ends, before relaxing and in one cell of its face, in Al₂N₂, Ga₂N₂ at 1.6 Å", "LaAlO₃(100) is made neutral by a partly filled outer plane, and ends, before relaxing and in 4 cells of its face, in Al₄O₇, La₄O₄ at 1.9 Å", "AlGaN₂'s indices are on its ordered cell's axes, and its (100) is the (11-20) face of its parent wurtzite"], "other_endings": ["in the same DFT with LaAlO₃ ending in O, La₄O₄ at 1.9 Å, which ranks 0.38 J/m² behind: valence offset −2.07 eV, conduction offset −1.59 eV, dipole −2.56 eV and work of separation 2.64 J/m², with a bare ionisation energy of 6.20 eV for LaAlO₃ and O–Al nearest across (its joined cell's furthest atom, of O, moved 0.68 Å)", "in the same DFT with AlGaN₂ ending in Ga₂N₂, Al₂N₂ at 1.6 Å, which ranks 0.48 J/m² behind: valence offset −1.19 eV, conduction offset −0.71 eV, dipole −1.07 eV and work of separation 2.55 J/m², with a bare ionisation energy of 6.97 eV for AlGaN₂ and Al–N nearest across (its joined cell's furthest atom, of O, moved 0.79 Å)"], "bonding": "shortest distance across 1.84 Å (Al–N, the film's atom first); contacts within 1.17 times their covalent radii and 0.7 Å of both atoms' shortest: Al–N 7.2 per nm² at 1.84–1.88 Å, O–Al 7.2 per nm² at 1.91–1.96 Å", "structure": {"cell_A": [[5.088, 5.435, 0.0], [-5.088, 5.435, 0.0], [0.0, 0.0, 51.2]], "symbols": "Ga Ga N N Al Al N N Ga Ga N N Al Al N N Ga Ga N N Al Al N N Ga Ga N N Al Al N N Ga Ga N N Al Al N N Ga Ga N N Al Al N N Ga Ga N N Al Al N N Ga Ga N N Al Al N N Ga Ga N N Al Al N N Ga Ga N N Al Al N N Ga Ga N N Al Al N N Ga Ga N N Al Al N N O La O La O La O La O Al O O Al O O Al O O Al O O La O La O La O La O Al O O Al O O Al O O Al O O La O La O La O La O Al O O Al O O Al O O Al O O La O La O La O La O Al O O Al O O Al O O Al O O La O La O La O La O Al O O Al O Al O O Al O O", "substrate_atoms": 96, "positions_from_the_learned_potential_A": [[-0.12, 10.13, 6.93], [-2.66, 6.17, 6.94], [3.16, 4.48, 6.76], [0.62, 0.95, 6.76], [2.54, 3.6, 8.26], [0.0, 7.27, 8.26], [0.66, 3.59, 8.29], [-1.88, 7.28, 8.29], [-0.0, 9.96, 9.89], [-2.55, 6.34, 9.89], [3.12, 4.48, 9.86], [0.58, 0.95, 9.86], [2.54, 3.62, 11.44], [-0.0, 7.25, 11.44], [0.65, 3.58, 11.44], [-1.89, 7.29, 11.44], [-0.0, 9.95, 13.01], [-2.55, 6.35, 13.01], [3.12, 4.49, 13.01], [0.58, 0.94, 13.01], [2.54, 3.62, 14.58], [-0.0, 7.25, 14.58], [0.66, 3.58, 14.58], [-1.89, 7.29, 14.58], [-0.0, 9.95, 16.15], [-2.55, 6.35, 16.15], [3.12, 4.49, 16.15], [0.58, 0.94, 16.15], [2.54, 3.62, 17.72], [-0.0, 7.25, 17.72], [0.66, 3.58, 17.72], [-1.89, 7.29, 17.72], [0.0, 9.95, 19.28], [-2.54, 6.35, 19.28], [3.13, 4.5, 19.28], [0.59, 0.94, 19.28], [2.54, 3.63, 20.85], [0.0, 7.24, 20.85], [0.65, 3.58, 20.86], [-1.89, 7.3, 20.84], [-0.01, 9.93, 22.42], [-2.55, 6.36, 22.41], [3.12, 4.54, 22.42], [0.59, 0.9, 22.41], [2.51, 3.63, 23.92], [-0.04, 7.22, 23.95], [0.6, 3.5, 23.96], [-1.89, 7.36, 23.89], [-0.12, 4.7, 6.93], [2.42, 6.17, 6.94], [-1.93, 4.48, 6.76], [0.62, 6.38, 6.76], [-2.54, 3.6, 8.26], [0.0, 1.84, 8.26], [0.66, 9.02, 8.29], [3.2, 7.28, 8.29], [-0.0, 4.53, 9.89], [2.54, 6.34, 9.89], [-1.97, 4.48, 9.86], [0.58, 6.39, 9.86], [-2.55, 3.62, 11.44], [-0.0, 1.82, 11.44], [0.65, 9.02, 11.44], [3.19, 7.29, 11.44], [-0.0, 4.52, 13.01], [2.54, 6.35, 13.01], [-1.96, 4.49, 13.01], [0.58, 6.38, 13.01], [-2.54, 3.62, 14.58], [-0.0, 1.82, 14.58], [0.66, 9.02, 14.58], [3.2, 7.29, 14.58], [-0.0, 4.52, 16.15], [2.54, 6.35, 16.15], [-1.96, 4.49, 16.15], [0.58, 6.38, 16.15], [-2.54, 3.62, 17.72], [-0.0, 1.82, 17.72], [0.66, 9.02, 17.72], [3.2, 7.29, 17.72], [0.0, 4.52, 19.29], [2.54, 6.35, 19.29], [-1.96, 4.5, 19.29], [0.59, 6.37, 19.28], [-2.55, 3.63, 20.86], [0.0, 1.81, 20.85], [0.65, 9.01, 20.84], [3.2, 7.3, 20.85], [-0.02, 4.5, 22.43], [2.54, 6.39, 22.43], [-1.96, 4.53, 22.42], [0.6, 6.34, 22.42], [-2.58, 3.68, 23.97], [-0.01, 1.73, 23.95], [0.66, 8.96, 23.91], [3.23, 7.39, 23.93], [-0.91, 2.86, 44.44], [3.12, 4.1, 42.76], [0.77, 4.29, 42.91], [0.31, 1.67, 43.16], [2.96, 6.45, 42.9], [0.58, 6.78, 42.81], [-1.94, 6.74, 43.06], [-2.0, 4.17, 43.07], [0.58, 9.39, 43.03], [0.56, 4.07, 41.03], [1.72, 2.58, 41.08], [1.96, 5.28, 40.79], [3.12, 6.74, 41.02], [4.5, 5.5, 41.04], [-0.84, 2.82, 41.25], [-2.02, 6.75, 41.08], [-0.58, 5.55, 41.02], [-0.81, 8.23, 41.04], [0.6, 9.5, 41.07], [1.72, 7.97, 41.02], [-3.11, 5.26, 40.96], [3.13, 4.01, 39.08], [0.51, 3.95, 39.12], [0.59, 1.31, 39.12], [3.18, 6.84, 39.12], [0.56, 6.78, 39.1], [-1.97, 6.79, 39.12], [-1.98, 4.04, 39.11], [0.56, 9.45, 39.11], [0.57, 4.04, 37.2], [1.84, 2.68, 37.2], [1.84, 5.39, 37.2], [3.12, 6.75, 37.2], [4.39, 5.39, 37.2], [-0.7, 2.68, 37.2], [-1.97, 6.75, 37.2], [-0.7, 5.39, 37.2], [-0.7, 8.11, 37.2], [0.57, 9.47, 37.2], [1.84, 8.11, 37.2], [-3.24, 5.39, 37.2], [3.12, 4.04, 35.29], [0.57, 4.04, 35.29], [0.57, 1.32, 35.29], [3.12, 6.75, 35.29], [0.57, 6.75, 35.29], [-1.97, 6.75, 35.29], [-1.97, 4.04, 35.29], [0.57, 9.47, 35.29], [0.57, 4.04, 33.38], [1.84, 2.68, 33.38], [1.84, 5.39, 33.38], [3.12, 6.75, 33.38], [4.39, 5.39, 33.38], [-0.7, 2.68, 33.38], [-1.97, 6.75, 33.38], [-0.7, 5.39, 33.38], [-0.7, 8.11, 33.38], [0.57, 9.47, 33.38], [1.84, 8.11, 33.38], [-3.24, 5.39, 33.38], [3.12, 4.04, 31.47], [0.57, 4.04, 31.47], [0.57, 1.32, 31.47], [3.12, 6.75, 31.47], [0.57, 6.75, 31.47], [-1.97, 6.75, 31.47], [-1.97, 4.04, 31.47], [0.57, 9.47, 31.47], [0.56, 4.07, 29.58], [1.86, 2.71, 29.48], [1.8, 5.41, 29.56], [3.12, 6.71, 29.54], [4.36, 5.36, 29.68], [-0.68, 2.66, 29.49], [-1.96, 6.72, 29.56], [-0.72, 5.36, 29.66], [-0.68, 8.1, 29.49], [0.56, 9.51, 29.57], [1.87, 8.13, 29.48], [-3.26, 5.42, 29.64], [3.09, 3.98, 27.67], [0.41, 4.27, 27.42], [0.59, 1.34, 27.7], [3.24, 6.49, 27.56], [0.55, 6.86, 27.64], [-1.92, 6.48, 27.61], [-2.03, 4.04, 27.69], [0.61, 9.78, 27.61], [0.71, 4.33, 25.6], [1.71, 2.52, 26.12], [2.4, 4.92, 25.36], [3.06, 6.59, 25.61], [-0.2, 0.56, 25.44], [-1.98, 6.77, 25.67], [-0.13, 5.96, 25.37], [-0.75, 8.32, 26.11], [0.59, 9.56, 25.68], [1.94, 7.99, 26.12], [-2.7, 4.96, 25.43]], "relaxed_positions_A": [[-0.12, 10.13, 6.93], [-2.66, 6.17, 6.94], [3.16, 4.48, 6.76], [0.62, 0.95, 6.76], [2.54, 3.6, 8.26], [0.0, 7.27, 8.26], [0.66, 3.59, 8.29], [-1.88, 7.28, 8.29], [-0.0, 9.96, 9.89], [-2.55, 6.34, 9.89], [3.12, 4.48, 9.86], [0.58, 0.95, 9.86], [2.54, 3.62, 11.44], [-0.0, 7.25, 11.44], [0.65, 3.58, 11.44], [-1.89, 7.29, 11.44], [-0.0, 9.95, 13.01], [-2.55, 6.35, 13.01], [3.12, 4.49, 13.01], [0.58, 0.94, 13.01], [2.54, 3.62, 14.58], [-0.0, 7.25, 14.58], [0.66, 3.58, 14.58], [-1.89, 7.29, 14.58], [-0.0, 9.95, 16.15], [-2.55, 6.35, 16.15], [3.12, 4.49, 16.15], [0.58, 0.94, 16.15], [2.54, 3.62, 17.72], [-0.0, 7.25, 17.72], [0.66, 3.58, 17.72], [-1.89, 7.29, 17.72], [-0.0, 9.95, 19.29], [-2.54, 6.35, 19.29], [3.13, 4.5, 19.28], [0.58, 0.94, 19.29], [2.54, 3.63, 20.85], [0.0, 7.24, 20.86], [0.65, 3.58, 20.86], [-1.89, 7.3, 20.84], [-0.01, 9.93, 22.43], [-2.55, 6.37, 22.41], [3.12, 4.54, 22.42], [0.59, 0.9, 22.41], [2.51, 3.63, 23.93], [-0.04, 7.22, 23.96], [0.61, 3.5, 23.97], [-1.89, 7.35, 23.9], [-0.12, 4.7, 6.93], [2.42, 6.17, 6.94], [-1.93, 4.48, 6.76], [0.62, 6.38, 6.76], [-2.54, 3.6, 8.26], [0.0, 1.84, 8.26], [0.66, 9.02, 8.29], [3.2, 7.28, 8.29], [-0.0, 4.53, 9.89], [2.54, 6.34, 9.89], [-1.97, 4.48, 9.86], [0.58, 6.39, 9.86], [-2.55, 3.62, 11.44], [-0.0, 1.82, 11.44], [0.65, 9.02, 11.44], [3.19, 7.29, 11.44], [-0.0, 4.52, 13.01], [2.54, 6.35, 13.01], [-1.96, 4.49, 13.01], [0.58, 6.38, 13.01], [-2.54, 3.62, 14.58], [-0.0, 1.82, 14.58], [0.66, 9.02, 14.58], [3.2, 7.29, 14.58], [-0.0, 4.52, 16.15], [2.54, 6.35, 16.15], [-1.96, 4.49, 16.15], [0.58, 6.38, 16.15], [-2.54, 3.62, 17.72], [-0.0, 1.82, 17.72], [0.66, 9.02, 17.72], [3.2, 7.29, 17.72], [-0.0, 4.52, 19.29], [2.54, 6.35, 19.29], [-1.96, 4.5, 19.29], [0.58, 6.37, 19.29], [-2.55, 3.63, 20.86], [0.0, 1.81, 20.86], [0.65, 9.01, 20.85], [3.2, 7.3, 20.85], [-0.02, 4.5, 22.43], [2.54, 6.39, 22.44], [-1.96, 4.53, 22.42], [0.6, 6.35, 22.43], [-2.57, 3.69, 23.97], [-0.0, 1.73, 23.96], [0.67, 8.95, 23.92], [3.24, 7.4, 23.95], [-0.92, 2.85, 44.49], [3.11, 4.09, 42.81], [0.76, 4.28, 42.96], [0.3, 1.66, 43.21], [2.95, 6.44, 42.95], [0.58, 6.77, 42.86], [-1.95, 6.73, 43.1], [-2.01, 4.17, 43.12], [0.57, 9.39, 43.08], [0.56, 4.06, 41.07], [1.71, 2.57, 41.13], [1.95, 5.27, 40.84], [3.11, 6.74, 41.06], [4.49, 5.49, 41.08], [-0.84, 2.82, 41.3], [-2.03, 6.74, 41.13], [-0.59, 5.55, 41.07], [-0.82, 8.22, 41.09], [0.59, 9.49, 41.12], [1.71, 7.97, 41.07], [-3.12, 5.25, 41.01], [3.12, 4.01, 39.13], [0.5, 3.95, 39.17], [0.58, 1.3, 39.17], [3.17, 6.83, 39.17], [0.55, 6.77, 39.15], [-1.98, 6.78, 39.17], [-1.99, 4.03, 39.16], [0.55, 9.44, 39.16], [0.56, 4.03, 37.25], [1.84, 2.67, 37.25], [1.84, 5.39, 37.25], [3.11, 6.75, 37.25], [4.38, 5.39, 37.25], [-0.71, 2.67, 37.25], [-1.98, 6.75, 37.25], [-0.71, 5.39, 37.25], [-0.71, 8.1, 37.25], [0.56, 9.46, 37.25], [1.84, 8.1, 37.25], [-3.25, 5.39, 37.25], [3.11, 4.03, 35.34], [0.56, 4.03, 35.34], [0.56, 1.31, 35.34], [3.11, 6.75, 35.34], [0.56, 6.75, 35.34], [-1.98, 6.75, 35.34], [-1.98, 4.03, 35.34], [0.56, 9.46, 35.34], [0.56, 4.03, 33.43], [1.84, 2.67, 33.43], [1.84, 5.39, 33.43], [3.11, 6.75, 33.43], [4.38, 5.39, 33.43], [-0.71, 2.67, 33.43], [-1.98, 6.75, 33.43], [-0.71, 5.39, 33.43], [-0.71, 8.1, 33.43], [0.56, 9.46, 33.43], [1.84, 8.1, 33.43], [-3.25, 5.39, 33.43], [3.11, 4.03, 31.52], [0.56, 4.03, 31.52], [0.56, 1.31, 31.52], [3.11, 6.75, 31.52], [0.56, 6.75, 31.52], [-1.98, 6.75, 31.52], [-1.98, 4.03, 31.52], [0.56, 9.46, 31.52], [0.55, 4.06, 29.63], [1.86, 2.72, 29.52], [1.78, 5.42, 29.6], [3.11, 6.71, 29.58], [4.34, 5.35, 29.72], [-0.68, 2.65, 29.53], [-1.97, 6.71, 29.59], [-0.74, 5.34, 29.7], [-0.68, 8.08, 29.53], [0.56, 9.51, 29.6], [1.87, 8.14, 29.52], [-3.28, 5.43, 29.68], [3.09, 3.98, 27.69], [0.4, 4.27, 27.44], [0.59, 1.33, 27.72], [3.23, 6.49, 27.59], [0.54, 6.83, 27.67], [-1.93, 6.47, 27.64], [-2.03, 4.03, 27.72], [0.6, 9.78, 27.64], [0.71, 4.32, 25.61], [1.71, 2.52, 26.14], [2.4, 4.93, 25.39], [3.06, 6.59, 25.62], [-0.2, 0.56, 25.46], [-1.98, 6.77, 25.69], [-0.12, 5.96, 25.39], [-0.75, 8.31, 26.13], [0.6, 9.53, 25.71], [1.93, 7.99, 26.15], [-2.69, 4.96, 25.46]], "largest_force_eV_per_A": 0.062}, "notes_on_the_results": {"warnings": ["LaAlO₃'s bare levels, and so the dipole, are those of its partly filled plane, and may be far from a real surface's. So may the line-up, where the crystals hardly bond."]}, "run_times": ["structure search with the learned potential PET-MAD and D3 (196 atoms): 1,007 s on 16 vCPUs (AMD EPYC).", "r²SCAN+rVV10 potentials and edges of a bulk crystal in our DFT code, 2 runs (5 to 8 atoms): 4 to 5 s each on 16 vCPUs (AMD EPYC).", "HSE06 band edges of a bulk crystal in our DFT code, 2 runs (5 to 8 atoms): 5 to 7 s each on 16 vCPUs (AMD EPYC).", "r²SCAN+rVV10 relaxation of a slab in our DFT code, 7 runs (96 to 196 atoms): 26 to 277 s each on 16 vCPUs (AMD EPYC, Intel Xeon).", "r²SCAN+rVV10 single point of a slab in our DFT code, 7 runs (96 to 196 atoms): 44 to 429 s each on 16 vCPUs (Intel Xeon)."]}